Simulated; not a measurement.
{"formula": "LiSr6Ru2O12", "space_group": "C2/m", "property": "Bader charges", "method": {"name": "r²SCAN, with Bader's analysis of the density", "program": "our DFT code", "known_error": "In our tests on over 100 crystals, our DFT code's and VASP's mean charges of an element differed by 0.01 e in the median, and by about 0.3 e at most, in perchlorates, where our DFT code's match a calculation with all the electrons."}, "notes": ["Sites are numbered by element in the order of the structure's list, and are given only where an element's atoms differ by 0.05 e or more.", "A Bader charge is not an oxidation state: in a salt it's usually smaller, and in an alloy it also counts how the atoms share the space.", "Our own script averages the atoms' charges, and gives any maximum of the density on a bond between two like atoms of a non-metal or metalloid to those atoms.", "Electrons between the atoms, as in an electride, count as an atom's unless the density has a maximum there.", "The remaining notes are on the crystal's structure and ground state.", "Without a U, r²SCAN can turn an insulating oxide or halide with moments into a metal.", "r²SCAN can give a metal moments that are too large, or that the real one lacks, and can choose the wrong order."], "caution": "The crystal's structure or ground state is in some doubt; see the notes after the results.", "values": {"mean_charges_e": {"Li": 0.9, "Sr": 1.6, "Ru": 2.11, "O": -1.23}, "charges_of_unlike_sites_e": {"O1": -1.16, "O2": -1.41, "O3": -1.29, "O4": -1.27, "O5": -1.11}, "mean_basin_volumes_Å3": {"Li": 2.7, "Sr": 16.3, "Ru": 9.3, "O": 13.9}}, "structure": {"cell": {"a": 16.307, "b": 5.451, "c": 6.974, "beta": 112.91}, "sites": [["Li", "2a", 0, 0, 0], ["Sr", "4i", 0.1105, 0, 0.7151], ["Sr", "4i", 0.2057, 0, 0.2938], ["Sr", "4i", 0.4512, 0, 0.7083], ["Ru", "4i", 0.336, 0, 0.9992], ["O", "4e", 0.25, 0.25, 0], ["O", "4i", 0.0598, 0, 0.3495], ["O", "4i", 0.2828, 0, 0.6859], ["O", "4i", 0.3864, 0, 0.3095], ["O", "8j", 0.0855, 0.2566, 0.0026]], "relaxed_in": "r²SCAN", "starting_structure": "a guess, made by putting other elements into another crystal's structure, and relaxing or resizing it with learned potentials"}, "ground_state": {"method": "r²SCAN", "program": "our DFT code", "energy_above_hull_meV_per_atom": 18, "magnetic_order": "antiferromagnetic"}, "notes_on_the_results": {"notes": ["The remaining notes are on the crystal's structure and ground state.", "The ground state's Fermi level lies about 0.3 eV below a gap of about 0.8 eV, with 2 holes between them for every 42 atoms.", "The ground state leaves out spin–orbit coupling, which is strong on Ru, and can change or remove the moments, and with them the order and any gap."]}, "run_times": {"this_property": ["Our DFT code, r²SCAN single point with Bader charges (42 atoms, 168 k-points, spin-polarised): 2.4 min on 16 vCPUs (Intel Xeon)."]}}